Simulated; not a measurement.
{"material": "P4/mbm Hf₃Si₂(111) on P4/nmm AgLaOS(103)", "family": "metals on semiconductors and insulators", "design": {"substrate": "AgLaOS", "film": "Hf3Si2", "fit": 1}, "method": "One abrupt interface between two stoichiometric slabs in vacuum, at 0 K, with the film strained to the substrate. Indices are on the axes of each space group's standard setting. Each crystal was relaxed beforehand in r²SCAN+rVV10 in VASP. The learned potential PET-MAD ranked its faces and endings, and with D3 chose the arrangement, and but for magnetic metals and some other magnets set the film's thinning and inner displacements and each slab's far face, which DFT holds as they are. r²SCAN+rVV10 in our DFT code (PAW, 480 eV, dipole correction) relaxed up to 6 Å on each side of the interface, and the same atoms of each slab alone, for up to three pairs of endings. The values are those of the pair with the highest work of separation less the cost of its two cuts, which is the potential's less what the bare slabs gain in DFT. Band edges are those of the unstrained bulk crystals in HSE06, plus any spin–orbit shift from r²SCAN in VASP, lined up by the atoms' potentials in each slab's middle, and followed to the interface along any field there.", "check_against_measurements": {"summary": "The barriers were compared with published measurements on 249 pairs, whatever face was measured and with a pair's two barriers related by its measured gap, and were 0.45 eV off for electrons and 0.53 for holes (root mean square), with the largest misses on wide gaps. Their differences between two substrates under one metal beat predicting none, though for electrons only narrowly without the gaps of over 5 eV, but those between two metals on one substrate didn't: they were 0.44 eV off against 0.38, though 70% of those measured at 0.2 eV or more had the right sign. The works were compared with those of 62 pairs, mostly from liquid drops on ceramics or glass and then raised by 28% (the median by which the solid metals' calculated surface energies exceed their liquids' measured surface tensions), and were 0.76 J/m² too high on average, most of all on nitrides, SiC and diamond, and their differences were worse than predicting none (1.04 against 0.54 J/m²). The dipole is unchecked. Where two metals' barriers were calculated to differ by 0.65 eV or more, the measured difference was typically a third of that, so a ranking of metals is the calculation's, and may not hold in real contacts. The 25 electron barriers that were calculated at 0.6 eV or less, with 1.5 eV or more for holes, were 0.5 eV too low on average. About a fifth of the library was added after this comparison: most of its magnets, ordered alloys and semimetals, every crystal of over 24 atoms, and those with Pr, Nd or a noble gas. Eleven electron barriers with those metals, seven of them Cr's, were then 0.77 eV off, or 0.43 without Cr on BN, which was 2.2 eV too low. Three more were stopped unfinished.", "properties": {"electron barrier": {"bar": "missed, with an error in a change of substrate of 0.63 eV, against a bar of 0.40 and 1.31 for predicting no change", "least_change_taken_as_resolved": "0.65 eV"}, "hole barrier": {"bar": "missed, with an error in a change of substrate of 0.80 eV, against a bar of 0.40 and 1.71 for predicting no change", "least_change_taken_as_resolved": "0.8 eV"}}, "failed": {"a barrier's change between two metals on one substrate": "an error of 0.44 eV, against a bar of 0.40 and 0.38 for predicting no change", "work of separation": "an error in a change of 1.04 J/m², against a bar of 0.45 and 0.54 for predicting no change"}}, "known_limit": "Against measurements of liquid metals on crystals with a gap, this method's works of separation did worse than predicting no change. They are those of ideal, clean faces, and can be many times the measured ones, above all on diamond, SiC and nitrides.", "warnings": ["Nothing tests how far the two crystals would react in time, or whether this interface could be grown. Other faces, endings or oxygen contents can give very different values."], "caution": "Some of these results are doubtful; see the notes after them.", "substrate": {"formula": "AgLaOS", "space_group": "P4/nmm", "lattice_lengths_A": [4.052, 4.052, 9.009], "face": "(103)", "cells_in_the_ending": 1, "outer_planes_before_relaxing": "AgLaOS, AgLaOS at 1.1 Å, AgLaOS at 2.5 Å", "on_the_relaxed_bare_face": "each element's outermost atom lies at a depth of 0.0 Å for S, 0.2 Å for Ag, 1.1 Å for O and 1.3 Å for La", "hse06_gap_eV": 2.39, "r2scan_rvv10_gap_without_spin_orbit_coupling_eV": 1.77, "spin_orbit_coupling_included": true, "bare_ionisation_energy_eV": 5.57, "bare_electron_affinity_eV": 3.18}, "film": {"formula": "Hf3Si2", "space_group": "P4/mbm", "lattice_lengths_A": [6.986, 6.986, 3.644], "face": "(111)", "cells_in_the_ending": 1, "outer_planes_before_relaxing": "HfSi, Hf₄ at 1.0 Å, HfSi at 1.9 Å, Si₂ at 2.5 Å", "on_the_relaxed_bare_face": "each element's outermost atom lies at a depth of 0.0 Å for Hf and 0.0 Å for Si", "note": "The lattice lengths are the unstrained crystal's, and the bare levels the strained film's.", "bare_work_function_eV": 3.88}, "fit": "2 cells of Hf₃Si₂(111) on 2 of AgLaOS(103), with [01-1] along [010], in 122.6 Å² and 208 atoms; the film is strained by +3.5% and −2.4% in the plane and +0.2% along its normal", "values": {"electron_barrier_eV": 0.59, "hole_barrier_eV": 1.8, "work_of_separation_J_per_m2": 2.49, "shortest_distance_across_A": 2.03, "interface_dipole_eV": 0.12}, "standard_errors": {}, "definitions": {"electron_barrier_eV": "The substrate's conduction edge less the Fermi level.", "hole_barrier_eV": "The Fermi level less the substrate's valence edge.", "work_of_separation_J_per_m2": "The energy to part the interface into two relaxed slabs, with the film still strained.", "shortest_distance_across_A": "The shortest distance between an atom of the substrate and one of the film.", "interface_dipole_eV": "How far joining raises the film's levels against the substrate's, from where a common vacuum level puts them."}, "search": ["the learned potential PET-MAD, with D3's dispersion, relaxed 96 placings of 6 pairs of endings, and has a work of separation of 2.55 J/m² for this one", "AgLaOS ends, before relaxing and in one cell of its face, in AgLaOS, AgLaOS at 1.1 Å, AgLaOS at 2.5 Å", "Hf₃Si₂ ends, before relaxing and in one cell of its face, in HfSi, Hf₄ at 1.0 Å, HfSi at 1.9 Å, Si₂ at 2.5 Å"], "other_endings": ["in the same DFT with AgLaOS ending in Ag, LaOS at 1.3 Å, AgLaOS at 2.3 Å, which ranks 0.22 J/m² behind: electron barrier 0.54 eV, hole barrier 1.85 eV, dipole +0.41 eV and work of separation 2.28 J/m², with a bare ionisation energy of 5.33 eV for AgLaOS and Hf–O nearest across (its joined cell's furthest atom, of Ag, moved 3.02 Å; less sure, for a rearranged joined cell, a rearranged bare slab and the start of a reaction or of mixing)", "in the same DFT with Hf₃Si₂ ending in Si, HfSi at 0.6 Å, Hf₄ at 1.5 Å, HfSi at 2.3 Å (the cut goes through a plane of Si₂, and leaves it partly filled, with Si), which ranks 0.44 J/m² behind: electron barrier 1.00 eV, hole barrier 1.39 eV, dipole +0.19 eV and work of separation 2.11 J/m², with a bare work function of 4.36 eV for Hf₃Si₂ and Hf–O nearest across (its joined cell's furthest atom, of Ag, moved 2.68 Å; less sure, for a rearranged joined cell, a rearranged bare slab and the start of a reaction or of mixing)"], "bonding": "shortest distance across 2.03 Å (Hf–O, the film's atom first); contacts within 1.17 times their covalent radii and 0.7 Å of both atoms' shortest: Hf–O 3.3 per nm² at 2.03–2.30 Å, Hf–S 8.2 per nm² at 2.47–2.80 Å, Si–Ag 1.6 per nm² at 2.48–2.59 Å, Hf–Ag 7.3 per nm² at 2.84–3.16 Å, Si–La 2.4 per nm² at 3.10–3.49 Å", "structure": {"cell_A": [[-8.104, 0.0, 0.0], [-4.052, -15.131, 0.0], [0.0, 0.0, 44.8]], "symbols": "Ag O S La La S Ag O Ag O S La La S Ag O Ag O S La La S Ag O Ag O S La La S Ag O Ag O S La La S Ag O Ag O S La La S Ag O Ag O S La La S Ag O Ag O S La La S Ag O Ag O S La La S Ag O Ag O S La La S Ag O Ag O S La La S Ag O Ag O S La La S Ag O Ag O S La La S Ag O Ag O S La La S Ag O Ag O S La La S Ag O Ag O S La La S Ag O Si Si Hf Si Hf Hf Hf Hf Si Hf Si Si Hf Si Hf Hf Hf Hf Si Hf Si Si Hf Si Hf Hf Hf Hf Si Hf Si Si Hf Si Hf Hf Hf Hf Si Hf Si Si Hf Si Hf Hf Hf Hf Si Hf Si Si Hf Si Hf Hf Hf Hf Si Hf Si Si Hf Si Hf Hf Hf Hf Si Hf Si Si Hf Si Hf Hf Hf Hf Si Hf", "substrate_atoms": 128, "positions_from_the_learned_potential_A": [[-6.08, -9.86, 7.53], [-8.1, -1.66, 7.07], [-6.08, -12.18, 7.15], [-8.11, -14.46, 7.4], [-6.08, -2.41, 7.95], [-8.1, -4.88, 7.97], [-8.11, -7.37, 8.52], [-6.08, -0.11, 8.32], [-6.08, -5.63, 9.38], [-8.1, -13.68, 9.59], [-6.08, -8.58, 9.55], [-8.1, -11.36, 9.72], [-6.08, -14.4, 10.56], [-8.1, -1.75, 10.48], [-8.1, -4.35, 10.75], [-6.08, -12.01, 10.72], [-6.08, -2.75, 11.92], [-8.1, -10.33, 11.87], [-6.08, -5.44, 12.08], [-8.1, -7.98, 12.11], [-6.08, -11.07, 12.88], [-8.1, -13.62, 12.91], [-8.1, -1.15, 13.1], [-6.08, -8.71, 13.1], [-6.08, -14.65, 14.31], [-8.1, -7.08, 14.31], [-6.08, -2.18, 14.5], [-8.1, -4.72, 14.52], [-6.08, -7.82, 15.3], [-8.1, -10.36, 15.32], [-8.1, -13.02, 15.51], [-6.08, -5.46, 15.51], [-6.08, -11.39, 16.72], [-8.1, -3.83, 16.72], [-6.08, -14.06, 16.91], [-8.1, -1.47, 16.94], [-6.08, -4.56, 17.71], [-8.1, -7.1, 17.74], [-8.1, -9.77, 17.93], [-6.08, -2.2, 17.93], [-6.08, -8.14, 19.13], [-8.1, -0.57, 19.13], [-6.08, -10.8, 19.32], [-8.1, -13.34, 19.35], [-6.07, -1.35, 20.14], [-8.04, -3.82, 20.09], [-8.06, -6.39, 20.31], [-6.07, -14.05, 20.35], [-6.03, -4.7, 21.69], [-8.1, -12.43, 21.58], [-6.04, -7.4, 21.83], [-8.12, -10.08, 21.63], [-6.09, -13.26, 22.5], [-8.11, -0.49, 22.77], [-7.75, -3.03, 23.06], [-6.08, -10.82, 22.72], [-6.71, -0.99, 24.95], [-8.07, -8.84, 23.75], [-6.89, -3.92, 25.66], [-8.16, -6.41, 23.91], [-6.07, -9.62, 24.61], [-8.27, -11.56, 25.48], [-3.94, -0.63, 24.84], [-4.56, -7.37, 25.93], [-10.13, -9.86, 7.53], [-4.05, -1.66, 7.07], [-10.13, -12.18, 7.15], [-4.05, -14.46, 7.4], [-2.03, -2.41, 7.95], [-4.05, -4.88, 7.97], [-4.06, -7.37, 8.52], [-2.02, -0.11, 8.32], [-2.03, -5.63, 9.38], [-4.05, -13.68, 9.59], [-10.13, -8.58, 9.55], [-4.05, -11.36, 9.72], [-10.13, -14.4, 10.56], [-4.05, -1.75, 10.48], [-4.05, -4.35, 10.75], [-10.13, -12.01, 10.72], [-2.03, -2.75, 11.92], [-4.05, -10.33, 11.87], [-2.03, -5.44, 12.08], [-4.05, -7.98, 12.11], [-10.13, -11.07, 12.88], [-4.05, -13.62, 12.91], [-4.05, -1.15, 13.1], [-10.13, -8.71, 13.1], [-10.13, -14.65, 14.31], [-4.05, -7.08, 14.31], [-2.03, -2.18, 14.5], [-4.05, -4.72, 14.52], [-10.13, -7.82, 15.3], [-4.05, -10.36, 15.32], [-4.05, -13.02, 15.51], [-2.03, -5.46, 15.51], [-10.13, -11.39, 16.72], [-4.05, -3.83, 16.72], [-10.13, -14.06, 16.91], [-4.05, -1.47, 16.94], [-2.03, -4.56, 17.71], [-4.05, -7.1, 17.74], [-4.05, -9.77, 17.93], [-2.03, -2.2, 17.93], [-10.13, -8.14, 19.13], [-4.05, -0.57, 19.13], [-10.13, -10.8, 19.32], [-4.05, -13.34, 19.35], [-2.04, -1.32, 20.12], [-4.1, -3.85, 20.06], [-4.07, -6.43, 20.27], [-10.14, -14.05, 20.35], [-2.05, -4.56, 21.29], [-4.05, -12.46, 21.61], [-10.06, -7.52, 21.68], [-4.03, -10.12, 21.6], [-10.11, -13.25, 22.51], [-4.08, -0.56, 22.42], [-4.87, -2.97, 23.44], [-10.12, -10.8, 22.7], [-3.22, -3.52, 25.76], [-4.04, -8.98, 23.7], [-1.93, -4.25, 23.73], [-3.8, -6.53, 23.68], [-10.13, -9.59, 24.68], [-4.36, -12.49, 26.06], [-1.28, -0.51, 25.09], [-1.99, -7.23, 25.12], [-9.48, -10.33, 37.73], [-2.81, -8.54, 37.73], [-8.28, -7.98, 37.2], [-6.08, -6.32, 37.06], [-5.29, -8.8, 36.39], [-8.37, -4.97, 36.38], [-7.47, -11.29, 36.27], [-3.31, -6.4, 36.27], [-4.69, -11.35, 35.67], [-10.52, -9.66, 35.19], [-7.69, -9.07, 34.81], [-9.24, -7.16, 34.82], [-6.45, -6.6, 34.34], [-4.22, -4.94, 34.11], [-3.52, -7.45, 33.33], [-8.58, -11.22, 33.33], [-5.56, -9.92, 33.36], [-1.46, -4.97, 33.35], [-2.82, -9.95, 32.58], [-8.69, -8.29, 32.32], [-5.89, -7.71, 31.89], [-7.43, -5.83, 31.9], [-4.63, -5.24, 31.46], [-4.42, -11.15, 31.13], [-1.69, -6.07, 30.36], [-6.78, -9.89, 30.43], [-3.75, -8.57, 30.41], [-9.78, -11.19, 30.34], [-9.14, -8.58, 29.61], [-6.87, -6.94, 29.45], [-4.12, -6.34, 28.99], [-7.61, -12.1, 28.93], [-4.86, -11.46, 28.45], [-10.71, -9.77, 28.04], [-10.0, -12.33, 27.36], [-5.02, -8.5, 27.6], [-2.08, -7.11, 27.2], [-7.89, -9.88, 27.6], [-7.46, -7.34, 26.83], [-5.29, -5.58, 26.64], [-7.46, -2.76, 37.73], [-0.78, -0.97, 37.73], [-6.25, -0.41, 37.2], [-8.1, -13.89, 37.06], [-3.26, -1.24, 36.39], [-10.4, -12.54, 36.38], [-5.44, -3.72, 36.27], [-5.34, -13.97, 36.27], [-2.67, -3.79, 35.67], [-8.5, -2.1, 35.19], [-5.66, -1.51, 34.81], [-11.27, -14.73, 34.82], [-8.48, -14.17, 34.34], [-6.25, -12.51, 34.11], [-5.55, -15.01, 33.33], [-6.55, -3.66, 33.33], [-3.53, -2.35, 33.36], [-3.49, -12.53, 33.35], [-0.79, -2.39, 32.58], [-6.66, -0.72, 32.32], [-3.87, -0.14, 31.87], [-9.45, -13.39, 31.87], [-6.65, -12.81, 31.44], [-2.42, -3.59, 31.17], [-3.71, -13.64, 30.38], [-4.75, -2.31, 30.42], [-1.72, -1.01, 30.42], [-7.78, -3.61, 30.43], [-7.07, -1.04, 29.65], [-8.89, -14.51, 29.38], [-6.07, -13.97, 28.97], [-5.67, -4.46, 29.03], [-2.91, -3.9, 28.55], [-8.7, -2.22, 28.15], [-8.18, -4.81, 27.61], [-2.93, -1.04, 27.51], [-12.05, -14.74, 27.48], [-5.93, -2.31, 27.47], [-9.34, -14.84, 26.74], [-6.9, -13.31, 26.55]], "relaxed_positions_A": [[-6.08, -9.86, 7.53], [-8.1, -1.66, 7.07], [-6.08, -12.18, 7.15], [-8.11, -14.46, 7.4], [-6.08, -2.41, 7.95], [-8.1, -4.88, 7.97], [-8.11, -7.37, 8.52], [-6.08, -0.11, 8.32], [-6.08, -5.63, 9.38], [-8.1, -13.68, 9.59], [-6.08, -8.58, 9.55], [-8.1, -11.36, 9.72], [-6.08, -14.4, 10.56], [-8.1, -1.75, 10.48], [-8.1, -4.35, 10.75], [-6.08, -12.01, 10.72], [-6.08, -2.75, 11.92], [-8.1, -10.33, 11.87], [-6.08, -5.44, 12.08], [-8.1, -7.98, 12.11], [-6.08, -11.07, 12.88], [-8.1, -13.62, 12.91], [-8.1, -1.15, 13.1], [-6.08, -8.71, 13.1], [-6.08, -14.65, 14.31], [-8.1, -7.08, 14.31], [-6.08, -2.18, 14.5], [-8.1, -4.72, 14.52], [-6.08, -7.82, 15.3], [-8.1, -10.36, 15.32], [-8.1, -13.02, 15.51], [-6.08, -5.46, 15.51], [-6.08, -11.39, 16.72], [-8.1, -3.83, 16.72], [-6.08, -14.06, 16.91], [-8.1, -1.47, 16.94], [-6.08, -4.56, 17.71], [-8.1, -7.1, 17.74], [-8.1, -9.77, 17.93], [-6.08, -2.2, 17.93], [-6.08, -8.14, 19.13], [-8.1, -0.57, 19.13], [-6.08, -10.8, 19.32], [-8.1, -13.34, 19.35], [-6.07, -1.37, 20.16], [-8.08, -3.87, 20.05], [-8.03, -6.39, 20.4], [-6.07, -14.06, 20.33], [-6.0, -4.69, 21.76], [-8.11, -12.44, 21.58], [-6.03, -7.51, 21.75], [-8.11, -10.08, 21.68], [-6.09, -13.29, 22.5], [-8.12, -0.49, 22.84], [-7.63, -3.02, 23.12], [-6.08, -10.87, 22.76], [-6.76, -0.95, 24.99], [-8.04, -8.88, 23.78], [-6.9, -3.94, 25.74], [-8.14, -6.41, 24.0], [-6.09, -9.73, 24.71], [-8.34, -11.56, 25.63], [-4.0, -0.6, 24.88], [-4.22, -7.22, 26.21], [-10.13, -9.86, 7.53], [-4.05, -1.66, 7.07], [-10.13, -12.18, 7.15], [-4.05, -14.46, 7.4], [-2.03, -2.41, 7.95], [-4.05, -4.88, 7.97], [-4.06, -7.37, 8.52], [-2.02, -0.11, 8.32], [-2.03, -5.63, 9.38], [-4.05, -13.68, 9.59], [-10.13, -8.58, 9.55], [-4.05, -11.36, 9.72], [-10.13, -14.4, 10.56], [-4.05, -1.75, 10.48], [-4.05, -4.35, 10.75], [-10.13, -12.01, 10.72], [-2.03, -2.75, 11.92], [-4.05, -10.33, 11.87], [-2.03, -5.44, 12.08], [-4.05, -7.98, 12.11], [-10.13, -11.07, 12.88], [-4.05, -13.62, 12.91], [-4.05, -1.15, 13.1], [-10.13, -8.71, 13.1], [-10.13, -14.65, 14.31], [-4.05, -7.08, 14.31], [-2.03, -2.18, 14.5], [-4.05, -4.72, 14.52], [-10.13, -7.82, 15.3], [-4.05, -10.36, 15.32], [-4.05, -13.02, 15.51], [-2.03, -5.46, 15.51], [-10.13, -11.39, 16.72], [-4.05, -3.83, 16.72], [-10.13, -14.06, 16.91], [-4.05, -1.47, 16.94], [-2.03, -4.56, 17.71], [-4.05, -7.1, 17.74], [-4.05, -9.77, 17.93], [-2.03, -2.2, 17.93], [-10.13, -8.14, 19.13], [-4.05, -0.57, 19.13], [-10.13, -10.8, 19.32], [-4.05, -13.34, 19.35], [-2.04, -1.35, 20.13], [-4.08, -3.87, 20.0], [-4.08, -6.42, 20.32], [-10.14, -14.05, 20.35], [-2.07, -4.56, 21.33], [-4.05, -12.46, 21.6], [-10.1, -7.56, 21.68], [-4.04, -10.11, 21.67], [-10.11, -13.26, 22.51], [-4.06, -0.55, 22.43], [-4.73, -2.98, 23.42], [-10.14, -10.81, 22.75], [-3.13, -3.52, 25.87], [-4.08, -8.96, 23.82], [-1.94, -4.22, 23.75], [-3.8, -6.56, 23.75], [-10.11, -9.58, 24.73], [-4.41, -12.52, 26.15], [-1.36, -0.49, 25.15], [-1.95, -7.22, 25.1], [-9.45, -10.26, 37.8], [-2.78, -8.47, 37.81], [-8.25, -7.91, 37.28], [-6.04, -6.25, 37.13], [-5.26, -8.74, 36.47], [-8.34, -4.9, 36.45], [-7.44, -11.22, 36.35], [-3.28, -6.33, 36.35], [-4.66, -11.28, 35.74], [-10.49, -9.6, 35.27], [-7.66, -9.0, 34.89], [-9.21, -7.09, 34.9], [-6.42, -6.53, 34.42], [-4.19, -4.87, 34.18], [-3.49, -7.38, 33.41], [-8.55, -11.15, 33.41], [-5.53, -9.85, 33.44], [-1.43, -4.9, 33.43], [-2.78, -9.88, 32.65], [-8.66, -8.22, 32.4], [-5.88, -7.65, 31.96], [-7.42, -5.77, 31.99], [-4.63, -5.19, 31.53], [-4.43, -11.11, 31.21], [-1.7, -6.04, 30.46], [-6.78, -9.83, 30.49], [-3.75, -8.54, 30.48], [-9.79, -11.14, 30.42], [-9.16, -8.56, 29.7], [-6.91, -6.9, 29.52], [-4.14, -6.31, 29.13], [-7.63, -12.09, 29.04], [-4.9, -11.44, 28.51], [-10.73, -9.74, 28.11], [-10.07, -12.34, 27.5], [-5.05, -8.49, 27.72], [-2.15, -7.11, 27.22], [-7.9, -9.88, 27.68], [-7.42, -7.34, 26.87], [-5.27, -5.57, 26.77], [-7.42, -2.69, 37.8], [-0.75, -0.9, 37.81], [-6.22, -0.34, 37.28], [-8.07, -13.82, 37.13], [-3.23, -1.17, 36.47], [-10.37, -12.47, 36.45], [-5.41, -3.65, 36.35], [-5.31, -13.9, 36.35], [-2.64, -3.72, 35.74], [-8.47, -2.03, 35.27], [-5.63, -1.44, 34.89], [-11.24, -14.66, 34.9], [-8.44, -14.1, 34.42], [-6.22, -12.44, 34.18], [-5.51, -14.94, 33.41], [-6.52, -3.59, 33.41], [-3.5, -2.28, 33.44], [-3.46, -12.46, 33.43], [-0.76, -2.32, 32.65], [-6.63, -0.65, 32.4], [-3.86, -0.08, 31.95], [-9.44, -13.33, 31.95], [-6.64, -12.77, 31.52], [-2.43, -3.54, 31.27], [-3.7, -13.6, 30.43], [-4.75, -2.26, 30.5], [-1.73, -0.99, 30.5], [-7.81, -3.57, 30.5], [-7.11, -1.01, 29.73], [-8.91, -14.51, 29.45], [-6.09, -13.95, 29.06], [-5.7, -4.44, 29.13], [-2.94, -3.89, 28.67], [-8.75, -2.21, 28.24], [-8.23, -4.8, 27.7], [-3.02, -1.06, 27.63], [-12.1, -14.75, 27.55], [-6.0, -2.3, 27.55], [-9.39, -14.87, 26.79], [-6.96, -13.35, 26.64]], "largest_force_eV_per_A": 0.073}, "notes_on_the_results": {"warnings": ["The joined cell has rearranged, moving an atom of Ag in AgLaOS by 2.9 Å, and another search could end elsewhere.", "The crystals have begun to react or mix, and the values include that. These atoms have lost at least half of their shortest bonds to their own crystal, and are bonded to the other: 1 S of AgLaOS (from Ag to Hf), 1 O of AgLaOS (from La to Hf) and 1 Ag of AgLaOS (from Ag to Hf).", "Alone, the slab of AgLaOS has rearranged, moving an atom of Ag by 2.9 Å. Its bare levels are that slab's, and the work is measured against it."]}, "run_times": ["structure search with the learned potential PET-MAD and D3 (208 atoms): 1,128 s on 16 vCPUs (AMD EPYC).", "r²SCAN+rVV10 potentials and edges of a bulk crystal in our DFT code (8 atoms): 13 s on 16 vCPUs (Intel Xeon).", "HSE06 band edges of a bulk crystal in our DFT code (8 atoms): 17 s on 16 vCPUs (Intel Xeon).", "r²SCAN+rVV10 relaxation of a slab in our DFT code, 7 runs (80 to 208 atoms): 241 to 2,832 s each on 16 vCPUs (Intel Xeon).", "r²SCAN+rVV10 single point of a slab in our DFT code, 7 runs (80 to 208 atoms): 138 to 1,343 s each on 16 vCPUs (AMD EPYC, Intel Xeon)."]}